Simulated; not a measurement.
{"formula": "MgRh3(SO4)6", "space_group": "R3", "property": "magnetic ground state among collinear orders", "method": {"name": "r²SCAN", "program": "dft", "known_error": "On oxides and halides that come out as metals without a U in our tests, it told rightly whether a magnet has a net moment or is an antiferromagnet in 25 of 44, and gave moments to 32 of 38 that have no magnetic order. Its competing phases and elements may have used any of our builds. Put on one zero, their energies agreed within 0.13 meV per atom in nine of ten, but about one magnetic run in fifty ended in another state."}, "notes": ["The moments are spins alone, and a site's is that within a sphere whose radius is about 0.4 of its atom's shortest bond.", "A label such as Rh1 counts that element's sites, in the structure's order.", "Without a U, r²SCAN can turn an insulating oxide or halide with moments into a metal.", "r²SCAN can give a metal moments that are too large, or that the real one lacks, and can choose the wrong order."], "caution": "Some of these results are doubtful; see the notes after them.", "structure": {"cell": {"a": 8.114, "c": 22.311}, "sites": [["Mg", "3a", 0, 0, 0.0001], ["Rh", "3a", 0, 0, 0.2059], ["Rh", "3a", 0, 0, 0.5134], ["Rh", "3a", 0, 0, 0.7146], ["S", "9b", 0.0394, 0.3707, 0.2745], ["S", "9b", 0.0434, 0.6686, 0.7766], ["O", "9b", 0.0098, 0.8023, 0.054], ["O", "9b", 0.0549, 0.2228, 0.9448], ["O", "9b", 0.0939, 0.2331, 0.5622], ["O", "9b", 0.0962, 0.5369, 0.9251], ["O", "9b", 0.1227, 0.4525, 0.3336], ["O", "9b", 0.1689, 0.7168, 0.4381], ["O", "9b", 0.191, 0.764, 0.8246], ["O", "9b", 0.1956, 0.7615, 0.1274]], "relaxed_in": "r²SCAN", "starting_structure": "a guess, made by putting other elements into another crystal's structure, and relaxing or resizing it with learned potentials"}, "values": {"magnetic_order": "ferromagnetic", "kind_of_order_is_decided_in_this_method": false, "net_moment_μB_per_formula_unit": 1.0, "magnetisation_T": 0.027, "site_moments_μB": {"Rh1": 0.15, "Rh2": 0.26, "Rh3": 0.08}, "spin_polarisation_at_fermi_level_percent": -98, "whole_band_gap_of_the_insulating_spin_eV": 2.18, "list_of_orders": [{"order": "parallel spins", "energy_meV_per_magnetic_atom": 0}, {"order": "spins opposed in none of the Rh2–Rh2 pairs at 8.11 Å and all at 8.79 Å", "energy_meV_per_magnetic_atom": 3.0}, {"order": "spins opposed in 2/3 of the Rh2–Rh2 pairs at 8.11 Å and 1/3 at 8.79 Å", "energy_meV_per_magnetic_atom": 4.0}, {"order": "spins opposed in 2/3 of the Rh2–Rh2 pairs at 8.11 Å and half at 8.79 Å", "energy_meV_per_magnetic_atom": 4.4}]}, "ground_state": {"method": "r²SCAN", "program": "dft", "energy_above_hull_meV_per_atom": 0}, "notes_on_the_results": {"notes": ["By their coarse meshes of k-points, the list's energies can be several meV off.", "The polarisation is averaged over about 0.1 eV, and is negative since it favours the minority spin.", "The magnetic order is undecided, since the lowest states are too close to rank with confidence. One of them has opposed spins and no net moment, and the values are for another.", "This is the lowest state found from 12 collinear starts. The list's distances and energies, per magnetic atom, are from rougher runs with fewer k-points, on the structure relaxed from parallel spins. An order that turns over less often, as with two layers up and two down, or unevenly, as with one spin in four, lies closer to parallel spins, at 0.0 meV per magnetic atom with the full k-points, but isn't counted as the best other state. The list leaves out further states, from +4.8 up. The atoms that count as magnetic here are 2/3 of the Rh.", "The Rh ions lie on a symmetry axis and, by a rough count from the net moment, may have their d level partly filled. Uniform strains that split it led to no clearly lower state, but no run started from a Jahn–Teller distortion that alternates from ion to ion. So r²SCAN could have missed a gap that needs such a distortion, or an order of the orbitals or charges.", "Holding a net 3 μB per Rh in place of 1 costs 1.9 eV with no atom moved, so that wasn't relaxed. Holding a net 5 μB per Rh in place of 1 costs 3.0 eV with no atom moved, so that wasn't relaxed.", "The ground state's Fermi level lies less than 0.1 eV below a gap of about 1.9 eV, with 1 hole between them for every 34 atoms. A functional without exact exchange, or a high symmetry, can spread out a carrier that the real crystal traps. It is a half-metal, with its gap in the majority spin."]}}